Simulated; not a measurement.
{"material": "P4/nmm ZrSiSe(001) on Pmc2₁ ScAlN₂(010) [wurtzite (10-10)]", "family": "metals on semiconductors and insulators", "design": {"substrate": "ScAlN2", "film": "ZrSiSe", "fit": 1}, "method": "One abrupt interface between two stoichiometric slabs in vacuum, at 0 K, with the film strained to the substrate. Indices are on the axes of each space group's standard setting. Each crystal was relaxed beforehand in r²SCAN+rVV10 in VASP. The learned potential PET-MAD ranked its faces and endings, and with D3 chose the arrangement, and but for magnetic metals and some other magnets set the film's thinning and inner displacements and each slab's far face, which DFT holds as they are. r²SCAN+rVV10 in our DFT code (PAW, 480 eV, dipole correction) relaxed up to 6 Å on each side of the interface, and the same atoms of each slab alone, for up to three pairs of endings. The values are those of the pair with the highest work of separation less the cost of its two cuts, which is the potential's less what the bare slabs gain in DFT. Band edges are those of the unstrained bulk crystals in HSE06, plus any spin–orbit shift from r²SCAN in VASP, lined up by the atoms' potentials in each slab's middle, and followed to the interface along any field there.", "check_against_measurements": {"summary": "The barriers were compared with published measurements on 249 pairs, whatever face was measured and with a pair's two barriers related by its measured gap, and were 0.45 eV off for electrons and 0.53 for holes (root mean square), with the largest misses on wide gaps. Their differences between two substrates under one metal beat predicting none, though for electrons only narrowly without the gaps of over 5 eV, but those between two metals on one substrate didn't: they were 0.44 eV off against 0.38, though 70% of those measured at 0.2 eV or more had the right sign. The works were compared with those of 62 pairs, mostly from liquid drops on ceramics or glass and then raised by 28% (the median by which the solid metals' calculated surface energies exceed their liquids' measured surface tensions), and were 0.76 J/m² too high on average, most of all on nitrides, SiC and diamond, and their differences were worse than predicting none (1.04 against 0.54 J/m²). The dipole is unchecked. Where two metals' barriers were calculated to differ by 0.65 eV or more, the measured difference was typically a third of that, so a ranking of metals is the calculation's, and may not hold in real contacts. The 25 electron barriers that were calculated at 0.6 eV or less, with 1.5 eV or more for holes, were 0.5 eV too low on average. About a fifth of the library was added after this comparison: most of its magnets, ordered alloys and semimetals, every crystal of over 24 atoms, and those with Pr, Nd or a noble gas. Eleven electron barriers with those metals, seven of them Cr's, were then 0.77 eV off, or 0.43 without Cr on BN, which was 2.2 eV too low. Three more were stopped unfinished.", "properties": {"electron barrier": {"bar": "missed, with an error in a change of substrate of 0.63 eV, against a bar of 0.40 and 1.31 for predicting no change", "least_change_taken_as_resolved": "0.65 eV"}, "hole barrier": {"bar": "missed, with an error in a change of substrate of 0.80 eV, against a bar of 0.40 and 1.71 for predicting no change", "least_change_taken_as_resolved": "0.8 eV"}}, "failed": {"a barrier's change between two metals on one substrate": "an error of 0.44 eV, against a bar of 0.40 and 0.38 for predicting no change", "work of separation": "an error in a change of 1.04 J/m², against a bar of 0.45 and 0.54 for predicting no change"}}, "known_limit": "Against measurements of liquid metals on crystals with a gap, this method's works of separation did worse than predicting no change. They are those of ideal, clean faces, and can be many times the measured ones, above all on diamond, SiC and nitrides.", "warnings": ["Under this face, ScAlN₂'s ordered cell has planes with unlike shares of Sc and Al, where a random alloy's are alike. So its bare levels and the values belong to this ordering and ending, and needn't be the alloy's.", "ScAlN₂ is a small ordered cell, which stands for a crystal whose mixed atoms are usually disordered. Its gap and band edges may differ from a random one's by a few tenths of an eV.", "Nothing tests how far the two crystals would react in time, or whether this interface could be grown. Other faces, endings or oxygen contents can give very different values."], "caution": "Some of these results are doubtful; see the notes after them.", "substrate": {"formula": "ScAlN2", "space_group": "Pmc2_1", "lattice_lengths_A": [3.322, 5.916, 4.934], "face": "(010)", "cells_in_the_ending": 1, "outer_planes_before_relaxing": "ScN, AlN at 1.0 Å, AlN at 2.8 Å", "on_the_relaxed_bare_face": "each element's outermost atom lies at a depth of 0.0 Å for Sc, 0.0 Å for N and 0.9 Å for Al", "hse06_gap_eV": 4.21, "r2scan_rvv10_gap_without_spin_orbit_coupling_eV": 3.37, "spin_orbit_coupling_included": false, "bare_ionisation_energy_eV": 4.51, "bare_electron_affinity_eV": 0.3}, "film": {"formula": "ZrSiSe", "space_group": "P4/nmm", "lattice_lengths_A": [3.61, 3.61, 8.538], "face": "(001)", "cells_in_the_ending": 1, "outer_planes_before_relaxing": "Se, Zr at 1.0 Å", "on_the_relaxed_bare_face": "each element's outermost atom lies at a depth of 0.0 Å for Se, 1.2 Å for Zr and 3.4 Å for Si", "note": "The lattice lengths are the unstrained crystal's, and the bare levels the strained film's.", "bare_work_function_eV": 4.88}, "fit": "4 cells of ZrSiSe(001) on 3 of ScAlN₂(010), with [110] along [001], in 49.2 Å² and 144 atoms; the film is strained by −2.4% and −3.4% in the plane and +4.1% along its normal", "values": {"electron_barrier_eV": 3.37, "hole_barrier_eV": 0.84, "work_of_separation_J_per_m2": 0.77, "shortest_distance_across_A": 2.87, "interface_dipole_eV": 1.2}, "standard_errors": {}, "definitions": {"electron_barrier_eV": "The substrate's conduction edge less the Fermi level.", "hole_barrier_eV": "The Fermi level less the substrate's valence edge.", "work_of_separation_J_per_m2": "The energy to part the interface into two relaxed slabs, with the film still strained.", "shortest_distance_across_A": "The shortest distance between an atom of the substrate and one of the film.", "interface_dipole_eV": "How far joining raises the film's levels against the substrate's, from where a common vacuum level puts them."}, "search": ["the learned potential PET-MAD, with D3's dispersion, relaxed 32 placings, and has a work of separation of 0.90 J/m² for this one", "ScAlN₂ ends, before relaxing and in one cell of its face, in ScN, AlN at 1.0 Å, AlN at 2.8 Å", "ZrSiSe ends, before relaxing and in one cell of its face, in Se, Zr at 1.0 Å", "ScAlN₂'s indices are on its ordered cell's axes, and its (010) is the (10-10) face of its parent wurtzite"], "other_endings": [], "bonding": "shortest distance across 2.87 Å (Se–Sc, the film's atom first); contacts within 1.17 times their covalent radii and 0.7 Å of both atoms' shortest: Se–Sc 8.1 per nm² at 2.87–3.13 Å", "structure": {"cell_A": [[0.0, 4.934, 0.0], [-9.965, 0.0, 0.0], [0.0, 0.0, 53.76]], "symbols": "Sc N Al N N Al N Sc Sc N Al N N Al N Sc Sc N Al N N Al N Sc Sc N Al N N Al N Sc Sc N Al N N Al N Sc Sc N Al N N Al N Sc Sc N Al N N Al N Sc Sc N Al N N Al N Sc Sc N Al N N Al N Sc Sc N Al N N Al N Sc Sc N Al N N Al N Sc Sc N Al N N Al N Sc Se Zr Si Si Zr Se Se Zr Si Si Zr Se Se Zr Si Si Zr Se Se Zr Si Si Zr Se Se Zr Si Si Zr Se Se Zr Si Si Zr Se Se Zr Si Si Zr Se Se Zr Si Si Zr Se", "substrate_atoms": 96, "positions_from_the_learned_potential_A": [[-6.65, 4.9, 7.07], [-6.65, 2.86, 7.09], [-4.99, 2.43, 7.93], [-4.99, 0.51, 8.07], [-4.99, 2.97, 9.74], [-4.99, 4.84, 9.86], [-6.65, 0.31, 10.77], [-6.65, 2.47, 10.81], [-6.64, 0.0, 12.88], [-6.64, 2.77, 12.93], [-4.98, 2.38, 13.86], [-4.98, 0.5, 13.98], [-4.98, 2.96, 15.63], [-4.98, 4.84, 15.75], [-6.64, 0.31, 16.68], [-6.64, 2.47, 16.72], [-6.64, 0.0, 18.8], [-6.64, 2.77, 18.85], [-4.98, 2.38, 19.77], [-4.98, 0.5, 19.89], [-4.98, 2.96, 21.54], [-4.98, 4.84, 21.66], [-6.64, 0.31, 22.59], [-6.64, 2.47, 22.64], [-6.65, 0.0, 24.71], [-6.65, 2.77, 24.75], [-4.99, 2.38, 25.67], [-4.99, 0.5, 25.74], [-4.99, 2.98, 27.45], [-4.99, 4.89, 27.54], [-6.63, 0.44, 28.34], [-6.63, 2.46, 28.55], [-3.33, 4.9, 7.07], [-3.33, 2.86, 7.09], [-1.67, 2.43, 7.93], [-1.67, 0.51, 8.07], [-1.67, 2.97, 9.74], [-1.67, 4.84, 9.86], [-3.33, 0.31, 10.77], [-3.33, 2.47, 10.81], [-3.32, 0.0, 12.88], [-3.32, 2.77, 12.93], [-1.66, 2.38, 13.86], [-1.66, 0.5, 13.98], [-1.66, 2.96, 15.63], [-1.66, 4.84, 15.75], [-3.32, 0.31, 16.68], [-3.32, 2.47, 16.72], [-3.32, 0.0, 18.8], [-3.32, 2.77, 18.85], [-1.66, 2.38, 19.77], [-1.66, 0.5, 19.89], [-1.66, 2.96, 21.54], [-1.66, 4.84, 21.66], [-3.32, 0.31, 22.59], [-3.32, 2.47, 22.64], [-3.32, 0.0, 24.7], [-3.32, 2.77, 24.75], [-1.66, 2.38, 25.68], [-1.65, 0.5, 25.75], [-1.66, 2.98, 27.46], [-1.65, 4.9, 27.56], [-3.33, 0.41, 28.31], [-3.33, 2.44, 28.52], [-0.01, 4.9, 7.07], [-0.01, 2.86, 7.09], [-8.31, 2.43, 7.93], [-8.31, 0.51, 8.07], [-8.31, 2.97, 9.74], [-8.31, 4.84, 9.86], [-0.0, 0.31, 10.77], [-0.0, 2.47, 10.81], [0.0, 0.0, 12.88], [0.0, 2.77, 12.93], [-8.3, 2.38, 13.86], [-8.3, 0.5, 13.98], [-8.3, 2.96, 15.63], [-8.3, 4.84, 15.75], [0.0, 0.31, 16.68], [0.0, 2.47, 16.72], [0.0, 0.0, 18.8], [0.0, 2.77, 18.85], [-8.3, 2.38, 19.77], [-8.3, 0.5, 19.89], [-8.3, 2.96, 21.54], [-8.3, 4.84, 21.66], [0.0, 0.31, 22.59], [0.0, 2.47, 22.64], [-9.96, 0.0, 24.71], [-9.96, 2.77, 24.75], [-8.3, 2.38, 25.7], [-8.31, 0.51, 25.77], [-8.3, 3.0, 27.48], [-8.31, 4.91, 27.58], [-0.01, 0.44, 28.38], [-9.96, 2.47, 28.53], [-7.91, 3.63, 46.69], [-5.42, 3.63, 45.5], [-6.67, 2.4, 43.35], [-6.67, 4.86, 43.35], [-7.91, 3.63, 41.18], [-5.42, 3.63, 40.07], [-7.92, 3.63, 37.76], [-5.42, 3.63, 36.65], [-6.67, 2.4, 34.48], [-6.67, 4.86, 34.48], [-7.91, 3.63, 32.34], [-5.42, 3.61, 31.1], [-2.93, 3.63, 46.69], [-0.44, 3.63, 45.5], [-1.68, 2.4, 43.35], [-1.68, 4.86, 43.35], [-2.93, 3.63, 41.18], [-0.44, 3.63, 40.07], [-2.93, 3.63, 37.76], [-0.44, 3.63, 36.65], [-1.69, 2.39, 34.48], [-1.69, 4.86, 34.48], [-2.94, 3.63, 32.35], [-0.45, 3.6, 31.16], [-0.44, 1.17, 46.69], [-7.91, 1.17, 45.5], [-9.16, 4.86, 43.35], [-9.16, 2.4, 43.35], [-0.44, 1.16, 41.18], [-7.91, 1.16, 40.07], [-0.44, 1.16, 37.76], [-7.92, 1.16, 36.65], [-9.16, 4.86, 34.48], [-9.16, 2.39, 34.48], [-0.44, 1.16, 32.33], [-7.92, 1.18, 31.15], [-5.42, 1.17, 46.69], [-2.93, 1.17, 45.5], [-4.17, 4.86, 43.35], [-4.18, 2.4, 43.35], [-5.42, 1.16, 41.18], [-2.93, 1.16, 40.07], [-5.42, 1.16, 37.76], [-2.93, 1.16, 36.65], [-4.18, 4.86, 34.48], [-4.18, 2.39, 34.48], [-5.43, 1.16, 32.33], [-2.93, 1.19, 31.19]], "relaxed_positions_A": [[-6.65, 4.9, 7.07], [-6.65, 2.86, 7.09], [-4.99, 2.43, 7.93], [-4.99, 0.51, 8.07], [-4.99, 2.97, 9.74], [-4.99, 4.84, 9.86], [-6.65, 0.31, 10.77], [-6.65, 2.47, 10.81], [-6.64, 0.0, 12.88], [-6.64, 2.77, 12.93], [-4.98, 2.38, 13.86], [-4.98, 0.5, 13.98], [-4.98, 2.96, 15.63], [-4.98, 4.84, 15.75], [-6.64, 0.31, 16.68], [-6.64, 2.47, 16.72], [-6.64, 0.0, 18.8], [-6.64, 2.77, 18.85], [-4.98, 2.38, 19.77], [-4.98, 0.5, 19.89], [-4.98, 2.96, 21.54], [-4.98, 4.84, 21.66], [-6.64, 0.31, 22.59], [-6.64, 2.47, 22.64], [-6.65, 0.0, 24.7], [-6.65, 2.78, 24.76], [-4.98, 2.37, 25.67], [-4.98, 0.49, 25.76], [-4.99, 2.96, 27.46], [-4.99, 4.86, 27.55], [-6.63, 0.42, 28.35], [-6.64, 2.45, 28.55], [-3.33, 4.9, 7.07], [-3.33, 2.86, 7.09], [-1.67, 2.43, 7.93], [-1.67, 0.51, 8.07], [-1.67, 2.97, 9.74], [-1.67, 4.84, 9.86], [-3.33, 0.31, 10.77], [-3.33, 2.47, 10.81], [-3.32, 0.0, 12.88], [-3.32, 2.77, 12.93], [-1.66, 2.38, 13.86], [-1.66, 0.5, 13.98], [-1.66, 2.96, 15.63], [-1.66, 4.84, 15.75], [-3.32, 0.31, 16.68], [-3.32, 2.47, 16.72], [-3.32, 0.0, 18.8], [-3.32, 2.77, 18.85], [-1.66, 2.38, 19.77], [-1.66, 0.5, 19.89], [-1.66, 2.96, 21.54], [-1.66, 4.84, 21.66], [-3.32, 0.31, 22.59], [-3.32, 2.47, 22.64], [-3.32, 0.0, 24.7], [-3.32, 2.78, 24.76], [-1.66, 2.38, 25.68], [-1.65, 0.5, 25.77], [-1.66, 2.97, 27.47], [-1.64, 4.87, 27.56], [-3.32, 0.39, 28.32], [-3.33, 2.44, 28.52], [-0.01, 4.9, 7.07], [-0.01, 2.86, 7.09], [-8.31, 2.43, 7.93], [-8.31, 0.51, 8.07], [-8.31, 2.97, 9.74], [-8.31, 4.84, 9.86], [-0.0, 0.31, 10.77], [-0.0, 2.47, 10.81], [0.0, 0.0, 12.88], [0.0, 2.77, 12.93], [-8.3, 2.38, 13.86], [-8.3, 0.5, 13.98], [-8.3, 2.96, 15.63], [-8.3, 4.84, 15.75], [0.0, 0.31, 16.68], [0.0, 2.47, 16.72], [0.0, 0.0, 18.8], [0.0, 2.77, 18.85], [-8.3, 2.38, 19.77], [-8.3, 0.5, 19.89], [-8.3, 2.96, 21.54], [-8.3, 4.84, 21.66], [0.0, 0.31, 22.59], [0.0, 2.47, 22.64], [-9.96, 0.0, 24.7], [-9.96, 2.78, 24.76], [-8.3, 2.38, 25.69], [-8.31, 0.5, 25.78], [-8.3, 2.98, 27.49], [-8.3, 4.89, 27.58], [-0.01, 0.43, 28.39], [-9.96, 2.47, 28.54], [-7.91, 3.63, 46.72], [-5.42, 3.63, 45.53], [-6.67, 2.39, 43.38], [-6.67, 4.86, 43.38], [-7.92, 3.62, 41.21], [-5.43, 3.62, 40.1], [-7.92, 3.63, 37.79], [-5.43, 3.63, 36.68], [-6.67, 2.39, 34.49], [-6.67, 4.86, 34.49], [-7.92, 3.63, 32.33], [-5.42, 3.6, 31.06], [-2.93, 3.63, 46.72], [-0.44, 3.63, 45.53], [-1.69, 2.39, 43.38], [-1.69, 4.86, 43.38], [-2.94, 3.62, 41.21], [-0.44, 3.62, 40.1], [-2.94, 3.63, 37.79], [-0.45, 3.63, 36.68], [-1.69, 2.39, 34.5], [-1.69, 4.86, 34.49], [-2.94, 3.62, 32.34], [-0.45, 3.6, 31.13], [-0.44, 1.16, 46.72], [-7.91, 1.16, 45.53], [-9.16, 4.86, 43.38], [-9.16, 2.39, 43.38], [-0.44, 1.16, 41.21], [-7.92, 1.16, 40.1], [-0.45, 1.16, 37.79], [-7.92, 1.16, 36.68], [-9.16, 4.86, 34.49], [-9.16, 2.39, 34.49], [-0.44, 1.16, 32.33], [-7.92, 1.19, 31.11], [-5.42, 1.16, 46.72], [-2.93, 1.16, 45.53], [-4.18, 4.86, 43.38], [-4.18, 2.39, 43.38], [-5.43, 1.16, 41.21], [-2.94, 1.16, 40.1], [-5.43, 1.16, 37.79], [-2.94, 1.16, 36.68], [-4.19, 4.86, 34.49], [-4.19, 2.39, 34.49], [-5.43, 1.16, 32.32], [-2.93, 1.19, 31.15]], "largest_force_eV_per_A": 0.017}, "notes_on_the_results": {"warnings": ["ZrSiSe has few states at its Fermi level, which its faces, strain or doping can therefore move, and it's calculated without spin–orbit coupling."]}, "run_times": ["structure search with the learned potential PET-MAD and D3 (144 atoms): 144 s on 16 vCPUs (Intel Xeon).", "r²SCAN+rVV10 potentials and edges of a bulk crystal in our DFT code (8 atoms): 4 s on 16 vCPUs (AMD EPYC).", "HSE06 band edges of a bulk crystal in our DFT code (8 atoms): 5 s on 16 vCPUs (AMD EPYC).", "r²SCAN+rVV10 relaxation of a slab in our DFT code, 3 runs (48 to 144 atoms): 45 to 349 s each on 16 vCPUs (AMD EPYC, Intel Xeon).", "r²SCAN+rVV10 single point of a slab in our DFT code (144 atoms): 391 s on 60 vCPUs (Intel Xeon).", "r²SCAN+rVV10 single point of a slab in our DFT code, 2 runs (48 to 96 atoms): 135 to 240 s each on 16 vCPUs (AMD EPYC, Intel Xeon)."]}